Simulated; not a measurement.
{"material": "F-43m NiMnSb(111) on R3m MoS₂(0001)", "family": "metals on semiconductors and insulators", "design": {"substrate": "MoS2 R3m", "film": "NiMnSb", "fit": 1}, "method": "One abrupt interface between two stoichiometric slabs in vacuum, at 0 K, with the film strained to the substrate. Indices are on the axes of each space group's standard setting. Each crystal was relaxed beforehand in r²SCAN+rVV10 in VASP. The learned potential PET-MAD ranked its faces and endings, and with D3 chose the arrangement, and but for magnetic metals and some other magnets set the film's thinning and inner displacements and each slab's far face, which DFT holds as they are. r²SCAN+rVV10 in our DFT code (PAW, 480 eV, dipole correction) relaxed up to 6 Å on each side of the interface, and the same atoms of each slab alone, for up to three pairs of endings. The values are those of the pair with the highest work of separation less the cost of its two cuts, which is the potential's less what the bare slabs gain in DFT. Band edges are those of the unstrained bulk crystals in HSE06, plus any spin–orbit shift from r²SCAN in VASP, lined up by the atoms' potentials in each slab's middle, and followed to the interface along any field there.", "check_against_measurements": {"summary": "The barriers were compared with published measurements on 249 pairs, whatever face was measured and with a pair's two barriers related by its measured gap, and were 0.45 eV off for electrons and 0.53 for holes (root mean square), with the largest misses on wide gaps. Their differences between two substrates under one metal beat predicting none, though for electrons only narrowly without the gaps of over 5 eV, but those between two metals on one substrate didn't: they were 0.44 eV off against 0.38, though 70% of those measured at 0.2 eV or more had the right sign. The works were compared with those of 62 pairs, mostly from liquid drops on ceramics or glass and then raised by 28% (the median by which the solid metals' calculated surface energies exceed their liquids' measured surface tensions), and were 0.76 J/m² too high on average, most of all on nitrides, SiC and diamond, and their differences were worse than predicting none (1.04 against 0.54 J/m²). The dipole is unchecked. Where two metals' barriers were calculated to differ by 0.65 eV or more, the measured difference was typically a third of that, so a ranking of metals is the calculation's, and may not hold in real contacts. The 25 electron barriers that were calculated at 0.6 eV or less, with 1.5 eV or more for holes, were 0.5 eV too low on average. About a fifth of the library was added after this comparison: most of its magnets, ordered alloys and semimetals, every crystal of over 24 atoms, and those with Pr, Nd or a noble gas. Eleven electron barriers with those metals, seven of them Cr's, were then 0.77 eV off, or 0.43 without Cr on BN, which was 2.2 eV too low. Three more were stopped unfinished.", "properties": {"electron barrier": {"bar": "missed, with an error in a change of substrate of 0.63 eV, against a bar of 0.40 and 1.31 for predicting no change", "least_change_taken_as_resolved": "0.65 eV"}, "hole barrier": {"bar": "missed, with an error in a change of substrate of 0.80 eV, against a bar of 0.40 and 1.71 for predicting no change", "least_change_taken_as_resolved": "0.8 eV"}}, "failed": {"a barrier's change between two metals on one substrate": "an error of 0.44 eV, against a bar of 0.40 and 0.38 for predicting no change", "work of separation": "an error in a change of 1.04 J/m², against a bar of 0.45 and 0.54 for predicting no change"}}, "known_limit": "Against measurements of liquid metals on crystals with a gap, this method's works of separation did worse than predicting no change. They are those of ideal, clean faces, and can be many times the measured ones, above all on diamond, SiC and nitrides. Our DFT code often warns that a k-mesh, which is shifted off Γ, lacks the crystal's symmetry. For 107 bulk crystals with that warning, the HSE06 gaps were within 0.1 eV of VASP's. Its effect on the slabs is untested.", "warnings": ["r²SCAN often makes a magnetic metal's moments too large, as it may NiMnSb's.", "Nothing tests how far the two crystals would react in time, or whether this interface could be grown. Other faces, endings or oxygen contents can give very different values."], "substrate": {"formula": "MoS2", "space_group": "R3m", "lattice_lengths_A": [3.178, 3.178, 18.608], "face": "(0001)", "cells_in_the_ending": 1, "outer_planes_before_relaxing": "S, Mo at 1.6 Å", "on_the_relaxed_bare_face": "each element's outermost atom lies at a depth of 0.0 Å for S and 1.6 Å for Mo", "hse06_gap_eV": 1.41, "r2scan_rvv10_gap_without_spin_orbit_coupling_eV": 1.02, "spin_orbit_coupling_included": true, "bare_ionisation_energy_eV": 5.74, "bare_electron_affinity_eV": 4.33}, "film": {"formula": "NiMnSb", "space_group": "F-43m", "lattice_lengths_A": [5.867, 5.867, 5.867], "face": "(111)", "cells_in_the_ending": 1, "outer_planes_before_relaxing": "Mn, Ni at 0.8 Å, Sb at 1.7 Å", "on_the_relaxed_bare_face": "each element's outermost atom lies at a depth of 0.0 Å for Mn, 0.7 Å for Ni and 1.4 Å for Sb", "note": "The lattice lengths are the unstrained crystal's, and the bare levels the strained film's.", "bare_work_function_eV": 3.47}, "fit": "4 cells of NiMnSb(111) on 7 of MoS₂(0001), with [10-1] along [41-50], in 61.2 Å² and 132 atoms; the film is strained by +1.3% and +1.3% in the plane and −1.5% along its normal", "values": {"electron_barrier_eV": 0.5, "hole_barrier_eV": 0.91, "work_of_separation_J_per_m2": 1.08, "shortest_distance_across_A": 2.34, "interface_dipole_eV": -1.35}, "standard_errors": {}, "definitions": {"electron_barrier_eV": "The substrate's conduction edge less the Fermi level.", "hole_barrier_eV": "The Fermi level less the substrate's valence edge.", "work_of_separation_J_per_m2": "The energy to part the interface into two relaxed slabs, with the film still strained.", "shortest_distance_across_A": "The shortest distance between an atom of the substrate and one of the film.", "interface_dipole_eV": "How far joining raises the film's levels against the substrate's, from where a common vacuum level puts them."}, "search": ["the learned potential PET-MAD, with D3's dispersion, relaxed 32 placings, and has a work of separation of 1.78 J/m² for this one", "MoS₂ ends, before relaxing and in one cell of its face, in S, Mo at 1.6 Å", "NiMnSb ends, before relaxing and in one cell of its face, in Mn, Ni at 0.8 Å, Sb at 1.7 Å", "the potential has no spin, and was given Ti in place of Mn", "in the search, magnetic NiMnSb kept its bulk's structure throughout"], "other_endings": [], "bonding": "shortest distance across 2.34 Å (Ni–S, the film's atom first); contacts within 1.17 times their covalent radii and 0.7 Å of both atoms' shortest: Ni–S 1.6 per nm² at 2.34 Å, Mn–S 9.8 per nm² at 2.37–2.72 Å", "magnetism": ["bulk NiMnSb is ferromagnetic, with 3.9 µB on Mn and 4.0 µB for each formula unit, which came lowest from 9 collinear starts in VASP's r²SCAN before it was relaxed, by 77 meV for each magnetic atom; longer and non-collinear orders weren't tried, and the real crystal's may differ", "in our DFT code's spheres, which differ from VASP's, its magnetic atoms nearest the interface have 3.8 to 4.0 µB on Mn, against 4.1 µB on Mn at the bare face; inside the slab they have 3.9 µB on Mn", "with spins started as in the bulk, the joined cell has 66.1 µB, and its parts 69.3"], "moments_of_the_structures_atoms_bohr_magnetons": [-0.0, -0.0, -0.0, -0.0, -0.0, -0.0, -0.0, -0.0, -0.0, 0.0, -0.04, 0.0, -0.0, -0.0, -0.0, -0.0, -0.0, -0.0, -0.0, -0.0, 0.0, -0.0, -0.04, 0.01, -0.0, -0.0, -0.0, -0.0, -0.0, -0.0, -0.0, -0.0, -0.0, -0.0, -0.04, 0.01, -0.0, -0.0, -0.0, -0.0, -0.0, -0.0, -0.0, -0.0, -0.0, -0.0, 0.01, 0.01, -0.0, -0.0, -0.0, -0.0, -0.0, -0.0, -0.0, -0.0, -0.0, 0.0, -0.0, 0.0, -0.0, -0.0, -0.0, -0.0, -0.0, -0.0, -0.0, -0.0, 0.0, 0.0, 0.02, 0.0, -0.0, -0.0, -0.0, -0.0, -0.0, -0.0, -0.0, -0.0, 0.0, 0.0, 0.01, 0.03, -0.1, 0.13, 3.81, -0.05, 0.24, 3.9, -0.05, 0.2, 3.89, -0.04, 0.36, 4.0, -0.1, 0.12, 3.81, -0.05, 0.24, 3.9, -0.05, 0.2, 3.98, -0.04, 0.36, 3.78, -0.1, 0.13, 3.81, -0.05, 0.24, 3.9, -0.05, 0.2, 3.89, -0.04, 0.37, 3.78, -0.1, 0.13, 3.81, -0.05, 0.24, 3.87, -0.05, 0.19, 3.89, -0.03, 0.37, 3.77], "structure": {"cell_A": [[-1.589, 8.256, 0.0], [-6.355, -5.504, 0.0], [0.0, 0.0, 50.4]], "symbols": "S Mo S S Mo S S Mo S S Mo S S Mo S S Mo S S Mo S S Mo S S Mo S S Mo S S Mo S S Mo S S Mo S S Mo S S Mo S S Mo S S Mo S S Mo S S Mo S S Mo S S Mo S S Mo S S Mo S S Mo S S Mo S S Mo S S Mo S S Mo S Sb Ni Mn Sb Ni Mn Sb Ni Mn Sb Ni Mn Sb Ni Mn Sb Ni Mn Sb Ni Mn Sb Ni Mn Sb Ni Mn Sb Ni Mn Sb Ni Mn Sb Ni Mn Sb Ni Mn Sb Ni Mn Sb Ni Mn Sb Ni Mn", "substrate_atoms": 84, "positions_from_the_learned_potential_A": [[-3.18, -1.83, 7.58], [-3.18, 0.01, 9.13], [-3.18, -1.82, 10.68], [-4.77, -2.75, 13.72], [-4.77, -0.92, 15.27], [-4.77, -2.75, 16.83], [-4.77, -0.92, 19.92], [-3.18, -1.83, 21.48], [-4.77, -0.92, 23.03], [-3.12, -1.86, 26.01], [-3.16, 0.01, 27.56], [-3.22, -1.82, 29.07], [-4.77, 0.93, 7.58], [-4.77, 2.76, 9.13], [-4.77, 0.93, 10.68], [-6.36, 0.0, 13.72], [-6.36, 1.83, 15.27], [-6.36, 0.0, 16.83], [-6.36, 1.83, 19.92], [-4.77, 0.92, 21.48], [-6.36, 1.83, 23.03], [-4.78, 0.89, 26.01], [-4.75, 2.72, 27.56], [-4.69, 0.93, 29.2], [-1.59, 0.93, 7.58], [-1.59, 2.76, 9.13], [-1.59, 0.93, 10.68], [-3.18, 0.0, 13.72], [-3.18, 1.83, 15.27], [-3.18, 0.0, 16.83], [-3.18, 1.83, 19.92], [-1.59, 0.92, 21.48], [-3.18, 1.83, 23.03], [-1.56, 0.9, 26.02], [-1.61, 2.75, 27.56], [-1.64, 0.96, 29.2], [-3.18, 3.68, 7.58], [-3.18, 5.51, 9.13], [-3.18, 3.68, 10.68], [-4.77, 2.75, 13.72], [-4.77, 4.59, 15.27], [-4.77, 2.75, 16.83], [-4.77, 4.59, 19.92], [-3.18, 3.67, 21.48], [-4.77, 4.59, 23.03], [-3.18, 3.68, 26.01], [-3.14, 5.47, 27.63], [-3.19, 3.59, 29.2], [-6.36, 3.68, 7.58], [-4.77, -2.74, 9.13], [-6.36, 3.68, 10.68], [-0.0, 0.0, 13.72], [-6.36, -3.67, 15.27], [-7.94, 2.75, 16.83], [-6.36, -3.67, 19.92], [-6.36, 3.67, 21.48], [-6.36, -3.67, 23.03], [-6.39, 3.62, 26.01], [-4.76, -2.76, 27.5], [-6.31, 3.69, 29.07], [-6.36, -1.83, 7.58], [-6.36, 0.01, 9.13], [-6.36, -1.82, 10.68], [-1.59, 2.75, 13.72], [-1.59, 4.59, 15.27], [-1.59, 2.75, 16.83], [-1.59, 4.59, 19.92], [-6.36, -1.83, 21.48], [-1.59, 4.59, 23.03], [-6.37, -1.79, 26.01], [-6.35, 0.03, 27.63], [-6.34, -1.89, 29.07], [-1.59, 6.43, 7.58], [-0.0, 0.01, 9.13], [-1.59, 6.43, 10.68], [-3.18, 5.5, 13.72], [-1.59, -0.92, 15.27], [-3.18, 5.5, 16.83], [-1.59, -0.92, 19.92], [-1.59, 6.42, 21.48], [-1.59, -0.92, 23.03], [-1.58, 6.41, 26.11], [-1.62, 8.23, 27.63], [-1.59, 6.42, 29.57], [-2.37, 4.13, 42.82], [-0.78, 2.29, 41.99], [-3.96, 5.96, 41.16], [-0.78, 2.29, 39.49], [-3.96, 5.96, 38.65], [-2.37, 4.13, 37.82], [-3.16, 1.83, 36.15], [-2.37, 4.13, 35.32], [-0.78, 2.29, 34.48], [-2.37, 4.13, 32.81], [-0.78, 2.29, 31.98], [-3.16, 1.83, 31.14], [-1.58, -0.0, 42.82], [-1.58, 6.42, 41.99], [-3.16, 1.83, 41.16], [-1.58, 6.42, 39.49], [-3.16, 1.83, 38.65], [-1.58, -0.0, 37.82], [-3.96, 5.96, 36.15], [-1.58, -0.0, 35.32], [-1.58, 6.42, 34.48], [-1.58, -0.0, 32.81], [-1.58, 6.42, 31.98], [-3.96, 5.96, 31.14], [-5.55, 1.37, 42.82], [-3.96, -0.46, 41.99], [-7.14, 3.21, 41.16], [-3.96, -0.46, 39.49], [-7.14, 3.21, 38.65], [-5.55, 1.37, 37.82], [-6.34, -0.92, 36.15], [-5.55, 1.37, 35.32], [-3.96, -0.46, 34.48], [-5.55, 1.37, 32.81], [-3.96, -0.46, 31.98], [-6.34, -0.92, 31.14], [-4.75, -2.75, 42.82], [-4.75, 3.67, 41.99], [-6.34, -0.92, 41.16], [-4.75, 3.67, 39.49], [-6.34, -0.92, 38.65], [-4.75, -2.75, 37.82], [-7.14, 3.21, 36.15], [-4.75, -2.75, 35.32], [-4.75, 3.67, 34.48], [-4.75, -2.75, 32.81], [-4.75, 3.67, 31.98], [-7.14, 3.21, 31.14]], "relaxed_positions_A": [[-3.18, -1.83, 7.58], [-3.18, 0.01, 9.13], [-3.18, -1.82, 10.68], [-4.77, -2.75, 13.72], [-4.77, -0.92, 15.27], [-4.77, -2.75, 16.83], [-4.77, -0.92, 19.92], [-3.18, -1.83, 21.48], [-4.77, -0.92, 23.03], [-3.15, -1.85, 26.05], [-3.17, 0.01, 27.58], [-3.18, -1.83, 29.14], [-4.77, 0.93, 7.58], [-4.77, 2.76, 9.13], [-4.77, 0.93, 10.68], [-6.36, 0.0, 13.72], [-6.36, 1.83, 15.27], [-6.36, 0.0, 16.83], [-6.36, 1.83, 19.92], [-4.77, 0.92, 21.48], [-6.36, 1.83, 23.03], [-4.78, 0.9, 26.03], [-4.75, 2.73, 27.58], [-4.72, 0.91, 29.18], [-1.59, 0.93, 7.58], [-1.59, 2.76, 9.13], [-1.59, 0.93, 10.68], [-3.18, 0.0, 13.72], [-3.18, 1.83, 15.27], [-3.18, 0.0, 16.83], [-3.18, 1.83, 19.92], [-1.59, 0.92, 21.48], [-3.18, 1.83, 23.03], [-1.57, 0.91, 26.03], [-1.6, 2.75, 27.58], [-1.61, 0.95, 29.18], [-3.18, 3.68, 7.58], [-3.18, 5.51, 9.13], [-3.18, 3.68, 10.68], [-4.77, 2.75, 13.72], [-4.77, 4.59, 15.27], [-4.77, 2.75, 16.83], [-4.77, 4.59, 19.92], [-3.18, 3.67, 21.48], [-4.77, 4.59, 23.03], [-3.18, 3.68, 26.03], [-3.14, 5.5, 27.62], [-3.2, 3.63, 29.18], [-6.36, 3.68, 7.58], [-4.77, -2.74, 9.13], [-6.36, 3.68, 10.68], [0.0, 0.0, 13.72], [-6.36, -3.67, 15.27], [-7.94, 2.75, 16.83], [-6.36, -3.67, 19.92], [-6.36, 3.67, 21.48], [-6.36, -3.67, 23.03], [-6.37, 3.65, 26.05], [-4.76, -2.76, 27.6], [-6.33, 3.66, 29.14], [-6.36, -1.83, 7.58], [-6.36, 0.01, 9.13], [-6.36, -1.82, 10.68], [-1.59, 2.75, 13.72], [-1.59, 4.59, 15.27], [-1.59, 2.75, 16.83], [-1.59, 4.59, 19.92], [-6.36, -1.83, 21.48], [-1.59, 4.59, 23.03], [-6.35, -1.82, 26.06], [-6.36, 0.03, 27.62], [-6.36, -1.86, 29.14], [-1.59, 6.43, 7.58], [-0.0, 0.01, 9.13], [-1.59, 6.43, 10.68], [-3.18, 5.5, 13.72], [-1.59, -0.92, 15.27], [-3.18, 5.5, 16.83], [-1.59, -0.92, 19.92], [-1.59, 6.42, 21.48], [-1.59, -0.92, 23.03], [-1.58, 6.41, 26.06], [-1.61, 8.22, 27.62], [-1.58, 6.41, 29.33], [-2.37, 4.13, 42.83], [-0.78, 2.29, 41.99], [-3.96, 5.96, 41.16], [-0.78, 2.29, 39.49], [-3.96, 5.96, 38.66], [-2.37, 4.13, 37.82], [-3.16, 1.83, 36.15], [-2.36, 4.14, 35.29], [-0.79, 2.29, 34.53], [-2.37, 4.14, 32.75], [-0.78, 2.29, 32.05], [-3.17, 1.83, 31.22], [-1.57, -0.0, 42.83], [-1.57, 6.42, 41.99], [-3.16, 1.83, 41.16], [-1.57, 6.42, 39.49], [-3.16, 1.83, 38.66], [-1.57, -0.0, 37.82], [-3.96, 5.96, 36.15], [-1.57, -0.01, 35.29], [-1.58, 6.42, 34.42], [-1.56, -0.02, 32.75], [-1.58, 6.41, 31.66], [-4.02, 5.96, 31.34], [-5.55, 1.38, 42.83], [-3.96, -0.46, 41.99], [-7.14, 3.21, 41.16], [-3.96, -0.46, 39.49], [-7.14, 3.21, 38.66], [-5.55, 1.38, 37.82], [-6.34, -0.92, 36.15], [-5.56, 1.37, 35.29], [-3.96, -0.46, 34.53], [-5.57, 1.37, 32.75], [-3.96, -0.46, 32.06], [-6.31, -0.96, 31.34], [-4.75, -2.75, 42.83], [-4.75, 3.67, 41.99], [-6.34, -0.92, 41.16], [-4.75, 3.67, 39.49], [-6.34, -0.92, 38.66], [-4.75, -2.75, 37.82], [-7.14, 3.21, 36.15], [-4.75, -2.75, 35.33], [-4.75, 3.67, 34.53], [-4.76, -2.76, 32.82], [-4.75, 3.67, 32.05], [-7.11, 3.25, 31.34]], "largest_force_eV_per_A": 0.051}, "run_times": ["structure search with the learned potential PET-MAD and D3 (132 atoms): 137 s on 16 vCPUs (Intel Xeon).", "r²SCAN+rVV10 potentials and edges of a bulk crystal in our DFT code (3 atoms): 9 s on 16 vCPUs (AMD EPYC).", "HSE06 band edges of a bulk crystal in our DFT code (3 atoms): 17 s on 16 vCPUs (AMD EPYC).", "r²SCAN+rVV10 relaxation of a slab in our DFT code, 3 runs (48 to 132 atoms): 52 to 978 s each on 16 vCPUs (AMD EPYC, Intel Xeon).", "r²SCAN+rVV10 single point of a slab in our DFT code (132 atoms): 455 s on 60 vCPUs (Intel Xeon).", "r²SCAN+rVV10 single point of a slab in our DFT code, 2 runs (48 to 84 atoms): 110 to 223 s each on 16 vCPUs (Intel Xeon)."]}